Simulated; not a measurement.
{"series": "Reactions of MoO2Br2 in the gas: insertion at Mo–Br", "what_changes": "the other molecule", "about": "These values are gathered from the members' own records, and the series may have further members that aren't given here. A pair of members is compared in the methods that have both. The methods disagree on it if two put it in opposite orders, each by more than any stated margin, and it's otherwise too close to tell if one is within that margin. Signs are counted likewise. A percentage is null where the mean size is within the margin. Agreement between methods doesn't show that they're right.", "quantities": [{"quantity": "the reaction's enthalpy at 298 K, in kJ/mol", "methods_and_checks": ["Single points in def2-TZVPD in PySCF, on ωB97X-D3(BJ) structures (or in a few cases ωB97X-V's) that the learned potential OrbMol-v2 proposed, with harmonic thermal terms. Each is one reaction of free molecules in the gas, which was listed by rule, and the pair may react faster in another way. Against measurements on small molecules, ωB97M-V missed three of our five marks. Its reaction enthalpies are off by 7 kJ/mol on average (8%) in 27 cases with no transition metal, which passed, and by 20 (24%) in 14 with one, which missed. Its 16 rates of abstraction are off threefold on average, which passed. Its 12 other rates are off twentyfold, and their changes between like cases by 106%, which missed. The worst are its only two of transition metals: Ti(NMe2)4 with NH3 is ten million times too slow, for no known reason, and Fe(CO)4 with H2, which changes spin, 20,000 times too fast. Its 20 activation energies are off by 7 kJ/mol (42%), which missed. In that order CCSD(T), which lacks that Ti case, is off by 6%, 16%, elevenfold, eightfold and 21%. Four more cases have no calculated rate. Nearly all the rates are of silanes and germanes, and none is of Mo, W, Ru, Rh or Ir, nor of an exchange between centres, a silylation, an addition to an oxo or a transfer of O."], "members": [{"member": "MoO2Br2 + SiCl2 → MoO2(SiBrCl2)Br", "note": "Its own record has doubts.", "ωB97M-V": -103.9, "PW6B95-D3(BJ)": -106.9, "PBE0-D3(BJ)": -121.3, "r²SCAN-D4": -112.8}, {"member": "MoO2Br2 + SiF2 → MoO2(SiBrF2)Br", "note": "Its own record has doubts.", "ωB97M-V": -89.3, "PW6B95-D3(BJ)": -93.6, "PBE0-D3(BJ)": -107.7, "r²SCAN-D4": -105.9}, {"member": "MoO2Br2 + SiH2 → MoO2(SiH2Br)Br", "note": "Its own record has doubts.", "ωB97M-V": -196.3, "PW6B95-D3(BJ)": -202.5, "PBE0-D3(BJ)": -213.2, "r²SCAN-D4": -207.9}, {"member": "MoO2Br2 + SiHCl → MoO2(SiHBrCl)Br", "note": "Its own record has doubts.", "ωB97M-V": -157.3, "PW6B95-D3(BJ)": -161.3, "PBE0-D3(BJ)": -174.1, "r²SCAN-D4": -167.5}], "agreement": {"margin": 4.0, "all methods": {"on_each_member's_sign": {"agree": 4, "disagree": 0}, "on_each_pair's_order": {"agree": 6, "disagree": 0}}, "PW6B95-D3(BJ) against ωB97M-V": {"on_each_member's_sign": {"agree": 4, "disagree": 0}, "on_each_pair's_order": {"agree": 6, "disagree": 0}, "mean_difference": -4.37, "mean_absolute_difference_as_percent_of_the_mean_size": 3.2, "mean_absolute_difference_in_changes_between_members_as_percent_of_their_mean_size": 2.6}, "PBE0-D3(BJ) against ωB97M-V": {"on_each_member's_sign": {"agree": 4, "disagree": 0}, "on_each_pair's_order": {"agree": 6, "disagree": 0}, "mean_difference": -17.4, "mean_absolute_difference_as_percent_of_the_mean_size": 12.7, "mean_absolute_difference_in_changes_between_members_as_percent_of_their_mean_size": 1.4}, "r²SCAN-D4 against ωB97M-V": {"on_each_member's_sign": {"agree": 4, "disagree": 0}, "on_each_pair's_order": {"agree": 6, "disagree": 0}, "mean_difference": -11.8, "mean_absolute_difference_as_percent_of_the_mean_size": 8.7, "mean_absolute_difference_in_changes_between_members_as_percent_of_their_mean_size": 6.5}}}, {"quantity": "the enthalpy of the fastest path's highest saddle over the free reactants at 298 K, in kJ/mol", "methods_and_checks": ["Single points in def2-TZVPD in PySCF, on ωB97X-D3(BJ) structures (or in a few cases ωB97X-V's) that the learned potential OrbMol-v2 proposed, with harmonic thermal terms. Each is one reaction of free molecules in the gas, which was listed by rule, and the pair may react faster in another way. Against measurements on small molecules, ωB97M-V missed three of our five marks. Its reaction enthalpies are off by 7 kJ/mol on average (8%) in 27 cases with no transition metal, which passed, and by 20 (24%) in 14 with one, which missed. Its 16 rates of abstraction are off threefold on average, which passed. Its 12 other rates are off twentyfold, and their changes between like cases by 106%, which missed. The worst are its only two of transition metals: Ti(NMe2)4 with NH3 is ten million times too slow, for no known reason, and Fe(CO)4 with H2, which changes spin, 20,000 times too fast. Its 20 activation energies are off by 7 kJ/mol (42%), which missed. In that order CCSD(T), which lacks that Ti case, is off by 6%, 16%, elevenfold, eightfold and 21%. Four more cases have no calculated rate. Nearly all the rates are of silanes and germanes, and none is of Mo, W, Ru, Rh or Ir, nor of an exchange between centres, a silylation, an addition to an oxo or a transfer of O."], "members": [{"member": "MoO2Br2 + SiF2 → MoO2(SiBrF2)Br", "note": "Its own record has doubts.", "ωB97M-V": 5.8, "PW6B95-D3(BJ)": -0.3, "PBE0-D3(BJ)": -2.6, "r²SCAN-D4": -1.4}, {"member": "MoO2Br2 + SiH2 → MoO2(SiH2Br)Br", "note": "Its own record has doubts.", "ωB97M-V": -188.8, "PW6B95-D3(BJ)": -197.8, "PBE0-D3(BJ)": -206.1, "r²SCAN-D4": -200.8}, {"member": "MoO2Br2 + SiHCl → MoO2(SiHBrCl)Br", "note": "Its own record has doubts.", "ωB97M-V": -146.6, "PW6B95-D3(BJ)": -154.3, "PBE0-D3(BJ)": -164.3, "r²SCAN-D4": -157.9}], "agreement": {"margin": 4.0, "all methods": {"on_each_member's_sign": {"agree": 2, "disagree": 0, "too_close_to_tell": 1}, "on_each_pair's_order": {"agree": 3, "disagree": 0}}, "PW6B95-D3(BJ) against ωB97M-V": {"on_each_member's_sign": {"agree": 2, "disagree": 0, "too_close_to_tell": 1}, "on_each_pair's_order": {"agree": 3, "disagree": 0}, "mean_difference": -7.6, "mean_absolute_difference_as_percent_of_the_mean_size": 6.7, "mean_absolute_difference_in_changes_between_members_as_percent_of_their_mean_size": 1.5}, "PBE0-D3(BJ) against ωB97M-V": {"on_each_member's_sign": {"agree": 2, "disagree": 0, "too_close_to_tell": 1}, "on_each_pair's_order": {"agree": 3, "disagree": 0}, "mean_difference": -14.5, "mean_absolute_difference_as_percent_of_the_mean_size": 12.7, "mean_absolute_difference_in_changes_between_members_as_percent_of_their_mean_size": 4.8}, "r²SCAN-D4 against ωB97M-V": {"on_each_member's_sign": {"agree": 2, "disagree": 0, "too_close_to_tell": 1}, "on_each_pair's_order": {"agree": 3, "disagree": 0}, "mean_difference": -10.2, "mean_absolute_difference_as_percent_of_the_mean_size": 8.9, "mean_absolute_difference_in_changes_between_members_as_percent_of_their_mean_size": 2.5}}}]}